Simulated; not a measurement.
{"property": "local vibrational modes of a defect", "host": "silicon", "formula": "Si", "defect": "Ge on a site of Si paired with an interstitial Si", "symbol": "Ge_Si–Si_i", "charge": "0", "space_group_of_the_host": "Fd-3m", "series": ["Local modes of an interstitial Si paired with another defect, in silicon", "Local modes of Ge_Si–Si_i in silicon, by charge", "Local modes of Ge_Si–Si_i(0) across hosts"], "method": "Every value is calculated by DFT, and not measured, in the plane-wave PAW program VASP 6.6.1, and is in the meta-GGA r²SCAN unless it's under another method's name. The cell has 216 sites, on the lattice of r²SCAN in our DFT code, with one mean-value k-point, a cutoff of 500 eV and the PAW files Ge_d and Si. Each run began with a rough one in PBEsol. The form and spin that it starts from were the lowest at this charge in HSE06, in a search of many sites, shapes and spins in our DFT code, on an earlier build, in which this charge is stable for some Fermi levels. That leaves out states whose carrier spreads into the host's bands. Such a search misses a lower form in about 4% of cases. r²SCAN relaxed that start, and moved the light atom (Si#1) by ±0.02 Å along three axes. The other force constants began as the perfect supercell's in r²SCAN, with guessed springs for new bonds. Those that a local mode needs were then calculated, by further moves along it, until at least 95% of it lay along calculated moves. That analysis is by our own code. To compare methods, r²SCAN, the screened hybrid HSE06 and the GGAs PBEsol and RPBE were each set to relax the defect in a cell of 64 sites with one k-point, and to move one light atom there along its stiffest axis. All keep that one lattice. Each method's own would change its values. There is no dispersion term, spin–orbit coupling, temperature or zero-point expansion of the lattice.", "lab_check": "For modes of heavier atoms, r²SCAN passed a check against 45 measured lines in semiconductors, with none in an oxide. It found no mode for one. Its harmonic values of the rest were 2.0% off on average and 9% at worst, and its changes between defects in one host were 8% off, with the right sign in 269 of the 270 that were over 3%. HSE06 was about 2% off, and PBEsol and RPBE 3 to 4% too low. Over both H and heavier atoms, 45 isotope shifts were 4.6% off. Most of the measured lines were read in abstracts, reviews and tables, and no mode in a gap of the host's bands was among them.", "known_error": "In four defects in silicon, a 2×2×2 k-mesh changed the local modes in this cell by at most 1.3%. But it changed the two of H beside Pt by 6% and 25%, and H beside Ag didn't converge on it, so a defect with a deep level and a soft bond can be much further off. Harder PAW files at 950 eV changed 115 defects' modes by 0.5% on average and 7% at most. Moving every atom changed three defects' by at most 0.2%. A mode near a band's edge can count as local in one cell and not in another, and one can be missed if it's weakly localised, above all in a gap, or if it lies mostly on a displaced neighbour. Under 1,000 cm⁻¹ HSE06's values, which come from its forces, are now and then rough. ", "definitions": "A local mode here lies outside the perfect crystal's phonon bands (over 1% above their top, or in a gap and 2.5% clear of them), and has at least 30% of its kinetic energy on the light atoms and their neighbours. The defect's other atoms may have modes of their own, which are given apart, and only where they were calculated and lie over 2% above the bands. The point group is that of the atoms within about 3 Å of the defect, to 0.05 Å. Modes that it makes degenerate are given as one, at their mean, since the cell's shape and its k-points can split them, and can lower the point group too. Wavenumbers are harmonic unless they're called anharmonic, and are for each element's commonest isotope. Whether a mode shows in infrared absorption or Raman scattering isn't calculated. A light atom's force constants and own wavenumbers are with every other atom held, along its three principal axes, and aren't lines of a spectrum. Its quartiles are those of the wavenumbers among which its kinetic energy along that axis is shared once all atoms move. Inside the host's bands these are rough, since they rest mostly on the perfect crystal's force constants, and are no sharp lines. A small v is a vacancy.", "structure_in_r²SCAN": {"shape": "One Si lies between the sites, with 6 Si at 2.31 to 2.96 Å and 1 Ge at 2.45 Å. One Ge lies between the sites, with 7 Si at 2.37 to 2.91 Å. A 4-fold site of Si is empty, 1.37 Å from the Si and 1.44 Å from the Ge. Those two atoms are 2.45 Å apart.", "point_group": "Cs", "atoms_Å": {"Si#1": "0.000 0.000 0.000", "Si#2": "-0.629 2.138 -0.620", "Ge#3": "1.729 0.000 1.731", "Si#4": "-0.637 -0.756 2.270", "Si#5": "2.265 -0.786 -0.641", "Si#6": "-1.954 0.734 -1.970"}, "largest_force_left_eV/Å": 0.007}, "electrons_in_r²SCAN": {"net_spin_μB": 0, "least_gap_within_one_spin_at_the_k_point_eV": 0.83, "energies_of_other_net_spins_above_it_unrelaxed_with_64_sites_and_one_k_point_eV": {"2 μB": 0.91}}, "top_of_the_host's_phonon_bands_in_r²SCAN": "519 cm⁻¹, from the force constants of a perfect cell of 216 sites.", "local_modes": "In r²SCAN none was found about Si#1, whose motion is shared among the host's own modes, or only weakly localised.", "light_atoms_in_r²SCAN": [{"atom": "Si#1", "neighbours_Å": {"Si#2": 2.313, "Ge#3": 2.447, "Si#4": 2.476, "Si#5": 2.482, "Si#6": 2.87}, "principal_axes": [{"axis": "-0.48 0.74 -0.47", "force_constant_eV/Å²": 14.4, "own_wavenumber_cm⁻¹": 373, "quartiles_cm⁻¹": [190, 380, 470]}, {"axis": "-0.65 0.06 0.76", "force_constant_eV/Å²": 7.7, "own_wavenumber_cm⁻¹": 274, "quartiles_cm⁻¹": [200, 250, 310]}, {"axis": "-0.59 -0.67 -0.45", "force_constant_eV/Å²": 4.68, "own_wavenumber_cm⁻¹": 213, "quartiles_cm⁻¹": [130, 190, 250]}]}], "own_wavenumber_of_Si#1_along_its_stiffest_axis": {"by_method_with_64_sites_and_one_k_point_cm⁻¹": {"r²SCAN": 380, "HSE06": 381, "PBEsol": 356, "RPBE": 362}, "methods'_range_as_%_of_their_mean": 6.8}, "bonds_by_method_with_64_sites_and_one_k_point_Å": {"Si#1–Si#2": {"r²SCAN": 2.299, "HSE06": 2.305, "PBEsol": 2.319, "RPBE": 2.316}}, "host_crystal": {"primitive_cell_Å": ["0.0000 2.7221 -2.7221", "-2.7221 -2.7221 0.0000", "0.0000 2.7221 2.7221"], "supercell_matrices": {"216 sites": [[-3, -6, -3], [-3, 0, 3], [-3, 0, -3]], "64 sites": [[-2, -4, -2], [-2, 0, 2], [-2, 0, -2]]}}, "run_times": ["r²SCAN relaxation, force constants and local modes, in VASP, in the main cell (217 atoms): 3,511 s on 32 vCPUs (AMD EPYC).", "r²SCAN relaxation and displacements, in VASP, in the small cell (65 atoms): 159 s on 16 vCPUs (AMD EPYC).", "HSE06 relaxation and displacements, in VASP, in the small cell (65 atoms): 383 s on 16 vCPUs (AMD EPYC).", "PBEsol relaxation and displacements, in VASP, in the small cell (65 atoms): 140 s on 16 vCPUs (AMD EPYC).", "RPBE relaxation and displacements, in VASP, in the small cell (65 atoms): 114 s on 16 vCPUs (AMD EPYC).", "r²SCAN single point at another spin, in VASP, in the small cell (65 atoms): 68 s on 16 vCPUs (AMD EPYC)."]}